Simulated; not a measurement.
{"material": "Ia-3 La₂O₃(110) on P-3m1 SbTe(0001)", "family": "junctions of semiconductors and insulators", "design": {"substrate": "SbTe", "film": "La2O3 Ia-3", "fit": 1}, "method": "Our DFT code. r²SCAN+rVV10 with PAW at 480 eV and a dipole correction, on two stoichiometric slabs that meet at one interface, in vacuum. A metal's slab is about 12 Å thick, and another's about 18 to 22 Å, or less in the densest crystals. The learned potential PET-MAD, with D3, thins the strained film, relaxes each slab's far face, and searches the placings of a few stored endings. It moves a magnetic metal, and some other magnets, only as a whole, and those thin as a usual metal does. For up to three pairs of endings, DFT then relaxes up to 6 Å on each side of the interface, with the rest of the film rigid, and the same atoms of each slab alone. The values are those of the pair with the highest work of separation less the cost of its two cuts, which is the potential's less what the bare slabs gain in DFT. Band edges are the unstrained bulk crystals' in HSE06, plus spin–orbit shifts from r²SCAN in VASP where an element is as heavy as Cu (in a magnet, only with Se, Br, Te or I). They are lined up by the atoms' potentials in each slab's middle, and followed to the interface along any field there. Where a metal's carriers enter r²SCAN's own bands, they are read just behind the relaxed atoms. The crystals were relaxed once beforehand in VASP's r²SCAN+rVV10, and PET-MAD ranked their faces.", "check_against_measurements": {"summary": "The valence offsets were compared with published measurements on 103 pairs, whatever face was measured, and the conduction offsets on 40, many of them derived from measured gaps. They were 0.91 and 0.93 eV off (root mean square). Half of the valence offsets were within 0.38 eV, but 19 missed by over 1 eV, and the worst by 3.9 eV. Sorted afterwards, those with a face that is said to be made neutral by a partly filled plane, or with a warning of a field, did no better than predicting no change, and those with a gap of over 6 eV were about 1.2 eV off. The work and the dipole are unchecked. About a fifth of the library was added after this comparison: most of its magnets, ordered alloys and semimetals, every crystal of over 24 atoms, and those with Pr, Nd or a noble gas.", "properties": {"valence offset": {"bar": "missed, with a mean error in a change of 0.92 eV, against a bar of 0.35 and 1.76 for predicting no change", "least_change_taken_as_resolved": "0.95 eV"}, "conduction offset": {"bar": "missed, with a mean error in a change of 0.70 eV, against a bar of 0.35 and 1.42 for predicting no change", "least_change_taken_as_resolved": "0.95 eV"}}}, "no_result": "The band edges of bulk SbTe couldn't be calculated, so no DFT was run on the interface. The electrons did not reach self-consistency.", "run_times": ["r²SCAN+rVV10 potentials and edges of a bulk crystal in our DFT code, 2 runs (12 to 40 atoms): 6 to 14 s each on 16 vCPUs (AMD EPYC).", "HSE06 band edges of a bulk crystal in our DFT code (12 atoms): 38 s on 16 vCPUs (AMD EPYC).", "HSE06 band edges of a bulk crystal in our DFT code (40 atoms): 18 s on 60 vCPUs (AMD EPYC).", "structure search with the learned potential PET-MAD and D3 (332 atoms): 495 s on 16 vCPUs (Intel Xeon)."]}